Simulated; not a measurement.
{"material": "Pnma SrCaSi(100) on F-43m GaN(110)", "family": "junctions of semiconductors and insulators", "design": {"substrate": "GaN F-43m", "film": "SrCaSi", "fit": 1}, "method": "One abrupt interface between two stoichiometric slabs in vacuum, at 0 K, with the film strained to the substrate. Indices are on the axes of each space group's standard setting. Each crystal was relaxed beforehand in r²SCAN+rVV10 in VASP. The learned potential PET-MAD ranked its faces and endings, and with D3 chose the arrangement, and but for magnetic metals and some other magnets set the film's thinning and inner displacements and each slab's far face, which DFT holds as they are. r²SCAN+rVV10 in our DFT code (PAW, 480 eV, dipole correction) relaxed up to 6 Å on each side of the interface, and the same atoms of each slab alone, for up to three pairs of endings. The values are those of the pair with the highest work of separation less the cost of its two cuts, which is the potential's less what the bare slabs gain in DFT. Band edges are those of the unstrained bulk crystals in HSE06, plus any spin–orbit shift from r²SCAN in VASP, lined up by the atoms' potentials in each slab's middle, and followed to the interface along any field there.", "check_against_measurements": {"summary": "The valence offsets were compared with published measurements on 103 pairs, whatever face was measured, and the conduction offsets on 40, many of them derived from measured gaps. They were 0.91 and 0.93 eV off (root mean square). Half of the valence offsets were within 0.38 eV, but 19 missed by over 1 eV, and the worst by 3.9 eV. Sorted afterwards, those with a face that is said to be made neutral by a partly filled plane, or with a warning of a field, did no better than predicting no change, and those with a gap of over 6 eV were about 1.2 eV off. The work and the dipole are unchecked. About a fifth of the library was added after this comparison: most of its magnets, ordered alloys and semimetals, every crystal of over 24 atoms, and those with Pr, Nd or a noble gas.", "properties": {"valence offset": {"bar": "missed, with a mean error in a change of 0.92 eV, against a bar of 0.35 and 1.76 for predicting no change", "least_change_taken_as_resolved": "0.95 eV"}, "conduction offset": {"bar": "missed, with a mean error in a change of 0.70 eV, against a bar of 0.35 and 1.42 for predicting no change", "least_change_taken_as_resolved": "0.95 eV"}}}, "known_limit": "Our DFT code often warns that a k-mesh, which is shifted off Γ, lacks the crystal's symmetry. For 107 bulk crystals with that warning, the HSE06 gaps were within 0.1 eV of VASP's. Its effect on the slabs is untested.", "warnings": ["Nothing tests how far the two crystals would react in time, or whether this interface could be grown. Other faces, endings or oxygen contents can give very different values."], "substrate": {"formula": "GaN", "space_group": "F-43m", "lattice_lengths_A": [4.497, 4.497, 4.497], "face": "(110)", "cells_in_the_ending": 1, "outer_planes_before_relaxing": "GaN, GaN at 1.6 Å", "on_the_relaxed_bare_face": "each element's outermost atom lies at a depth of 0.0 Å for N and 0.2 Å for Ga", "hse06_gap_eV": 3.0, "r2scan_rvv10_gap_without_spin_orbit_coupling_eV": 2.14, "spin_orbit_coupling_included": true, "bare_ionisation_energy_eV": 6.67, "bare_electron_affinity_eV": 3.66}, "film": {"formula": "SrCaSi", "space_group": "Pnma", "lattice_lengths_A": [8.066, 4.911, 9.105], "face": "(100)", "cells_in_the_ending": 1, "outer_planes_before_relaxing": "Sr, Ca at 1.0 Å, Si₂ at 1.8 Å, Ca at 2.7 Å", "on_the_relaxed_bare_face": "each element's outermost atom lies at a depth of 0.0 Å for Sr, 0.6 Å for Ca and 1.3 Å for Si", "note": "The lattice lengths are the unstrained crystal's, and the bare levels the strained film's.", "hse06_gap_eV": 0.84, "r2scan_rvv10_gap_without_spin_orbit_coupling_eV": 0.67, "spin_orbit_coupling_included": true, "bare_ionisation_energy_eV": 2.25, "bare_electron_affinity_eV": 1.41}, "fit": "2 cells of SrCaSi(100) on 6 of GaN(110), with [001] along [001], in 85.8 Å² and 216 atoms; the film is strained by −1.2% and −2.9% in the plane and +1.4% along its normal", "values": {"valence_offset_eV": 1.91, "conduction_offset_eV": -0.26, "work_of_separation_J_per_m2": 1.56, "shortest_distance_across_A": 2.22, "interface_dipole_eV": -2.51, "alignment": "straddling (type I), with the lower conduction edge in SrCaSi and the higher valence edge in SrCaSi"}, "standard_errors": {}, "definitions": {"valence_offset_eV": "The film's valence edge less the substrate's.", "conduction_offset_eV": "The film's conduction edge less the substrate's.", "work_of_separation_J_per_m2": "The energy to part the interface into two relaxed slabs, with the film still strained.", "shortest_distance_across_A": "The shortest distance between an atom of the substrate and one of the film.", "interface_dipole_eV": "How far joining raises the film's levels against the substrate's, from where a common vacuum level puts them."}, "search": ["the learned potential PET-MAD, with D3's dispersion, relaxed 32 placings, and has a work of separation of 1.64 J/m² for this one", "GaN ends, before relaxing and in one cell of its face, in GaN, GaN at 1.6 Å", "SrCaSi ends, before relaxing and in one cell of its face, in Sr, Ca at 1.0 Å, Si₂ at 1.8 Å, Ca at 2.7 Å"], "other_endings": [], "bonding": "shortest distance across 2.22 Å (Ca–N, the film's atom first); contacts within 1.17 times their covalent radii and 0.7 Å of both atoms' shortest: Ca–N 3.5 per nm² at 2.22–2.44 Å, Sr–N 3.5 per nm² at 2.35–2.54 Å, Ca–Ga 1.2 per nm² at 2.80 Å, Sr–Ga 2.3 per nm² at 2.90–3.05 Å", "structure": {"cell_A": [[0.0, 8.993, 0.0], [-9.539, 0.0, 0.0], [0.0, 0.0, 56.0]], "symbols": "Ga N Ga N Ga N Ga N Ga N Ga N Ga N Ga N Ga N Ga N Ga N Ga N Ga N Ga N Ga N Ga N Ga N Ga N Ga N Ga N Ga N Ga N Ga N Ga N Ga N Ga N Ga N Ga N Ga N Ga N Ga N Ga N Ga N Ga N Ga N Ga N Ga N Ga N Ga N Ga N Ga N Ga N Ga N Ga N Ga N Ga N Ga N Ga N Ga N Ga N Ga N Ga N Ga N Ga N Ga N Ga N Ga N Ga N Ga N Ga N Ga N Ga N Ga N Ga N Ga N Ga N Ga N Ga N Ga N Ga N Ga N Ga N Sr Ca Si Si Ca Sr Sr Ca Si Si Ca Sr Sr Ca Si Si Ca Sr Sr Ca Si Si Ca Sr Sr Ca Si Si Ca Sr Sr Ca Si Si Ca Sr Sr Ca Si Si Ca Sr Sr Ca Si Si Ca Sr Sr Ca Si Si Ca Sr Sr Ca Si Si Ca Sr Sr Ca Si Si Ca Sr Sr Ca Si Si Ca Sr", "substrate_atoms": 144, "positions_from_the_learned_potential_A": [[-4.77, 2.47, 7.06], [-3.18, 3.36, 6.83], [-6.36, 0.02, 8.39], [-4.77, 1.12, 8.43], [-4.77, 2.26, 10.04], [-6.36, 3.38, 10.01], [-6.36, 0.0, 11.61], [-4.77, 1.12, 11.61], [-4.77, 2.25, 13.2], [-6.36, 3.37, 13.2], [-3.18, 0.0, 14.78], [-4.77, 1.12, 14.78], [-4.77, 2.25, 16.37], [-3.18, 3.37, 16.37], [-6.36, 0.0, 17.96], [-4.77, 1.12, 17.96], [-4.75, 2.24, 19.54], [-6.36, 3.33, 19.51], [-6.36, 0.03, 21.14], [-4.75, 1.11, 21.14], [-4.73, 2.2, 22.74], [-6.36, 3.25, 22.65], [-6.36, 8.93, 24.43], [-4.78, 1.08, 24.35], [-4.77, 6.96, 7.06], [-3.18, 7.86, 6.83], [-6.36, 4.51, 8.39], [-4.77, 5.61, 8.43], [-4.77, 6.75, 10.04], [-6.36, 7.88, 10.01], [-6.36, 4.5, 11.61], [-4.77, 5.62, 11.61], [-4.77, 6.74, 13.2], [-6.36, 7.87, 13.2], [-3.18, 4.5, 14.78], [-4.77, 5.62, 14.78], [-4.77, 6.74, 16.37], [-3.18, 7.87, 16.37], [-6.36, 4.5, 17.96], [-4.77, 5.62, 17.96], [-4.77, 6.76, 19.53], [-6.36, 7.88, 19.57], [-6.36, 4.49, 21.0], [-4.79, 5.62, 21.13], [-4.76, 6.82, 22.68], [-6.36, 7.91, 22.75], [-6.36, 4.8, 23.65], [-4.87, 5.71, 24.24], [-1.59, 2.47, 7.06], [-9.54, 3.36, 6.83], [-3.18, 0.02, 8.39], [-1.59, 1.12, 8.43], [-1.59, 2.26, 10.04], [-3.18, 3.38, 10.01], [-3.18, 0.0, 11.61], [-1.59, 1.12, 11.61], [-1.59, 2.25, 13.2], [-3.18, 3.37, 13.2], [-0.0, 0.0, 14.78], [-1.59, 1.12, 14.78], [-1.59, 2.25, 16.37], [-0.0, 3.37, 16.37], [-3.18, 0.0, 17.96], [-1.59, 1.12, 17.96], [-1.59, 2.27, 19.52], [-3.18, 3.39, 19.58], [-3.15, 0.01, 21.12], [-1.59, 1.16, 21.11], [-1.59, 2.33, 22.67], [-3.22, 3.4, 22.83], [-3.18, 0.12, 24.19], [-1.59, 1.08, 24.11], [-1.59, 6.96, 7.06], [-9.54, 7.86, 6.83], [-3.18, 4.51, 8.39], [-1.59, 5.61, 8.43], [-1.59, 6.75, 10.04], [-3.18, 7.88, 10.01], [-3.18, 4.5, 11.61], [-1.59, 5.62, 11.61], [-1.59, 6.74, 13.2], [-3.18, 7.87, 13.2], [-0.0, 4.5, 14.78], [-1.59, 5.62, 14.78], [-1.59, 6.74, 16.37], [-0.0, 7.87, 16.37], [-3.18, 4.5, 17.96], [-1.59, 5.62, 17.96], [-1.59, 6.73, 19.56], [-3.17, 7.86, 19.56], [-3.19, 4.5, 21.18], [-1.59, 5.61, 21.16], [-1.59, 6.69, 22.78], [-3.15, 7.85, 22.74], [-3.33, 4.61, 24.46], [-1.59, 5.55, 24.32], [-7.95, 2.47, 7.06], [-6.36, 3.36, 6.83], [-9.54, 0.02, 8.39], [-7.95, 1.12, 8.43], [-7.95, 2.26, 10.04], [-9.54, 3.38, 10.01], [0.0, 0.0, 11.61], [-7.95, 1.12, 11.61], [-7.95, 2.25, 13.2], [0.0, 3.37, 13.2], [-6.36, 0.0, 14.78], [-7.95, 1.12, 14.78], [-7.95, 2.25, 16.37], [-6.36, 3.37, 16.37], [0.0, 0.0, 17.96], [-7.95, 1.12, 17.96], [-7.97, 2.24, 19.54], [-9.53, 3.39, 19.58], [-0.03, 0.01, 21.12], [-7.97, 1.11, 21.14], [-8.0, 2.19, 22.74], [-9.51, 3.4, 22.82], [-0.01, 0.11, 24.2], [-7.95, 1.08, 24.35], [-7.95, 6.96, 7.06], [-6.36, 7.86, 6.83], [-9.54, 4.51, 8.39], [-7.95, 5.61, 8.43], [-7.95, 6.75, 10.04], [-9.54, 7.88, 10.01], [0.0, 4.5, 11.61], [-7.95, 5.62, 11.61], [-7.95, 6.74, 13.2], [0.0, 7.87, 13.2], [-6.36, 4.5, 14.78], [-7.95, 5.62, 14.78], [-7.95, 6.74, 16.37], [-6.36, 7.87, 16.37], [0.0, 4.5, 17.96], [-7.95, 5.62, 17.96], [-7.95, 6.76, 19.53], [-0.01, 7.86, 19.56], [-9.53, 4.5, 21.18], [-7.94, 5.62, 21.13], [-7.97, 6.82, 22.68], [-0.03, 7.85, 22.74], [-9.39, 4.61, 24.45], [-7.85, 5.71, 24.24], [-8.74, 7.97, 49.17], [-8.74, 4.24, 48.57], [-1.58, 6.14, 47.91], [-8.74, 1.6, 47.3], [-1.58, 0.05, 46.72], [-1.58, 3.51, 45.78], [-8.74, 6.72, 45.38], [-8.74, 1.26, 44.3], [-1.58, 8.62, 43.67], [-8.74, 4.12, 43.36], [-1.58, 5.77, 42.67], [-1.58, 2.21, 41.65], [-8.74, 7.99, 41.29], [-8.74, 4.44, 40.26], [-1.58, 6.08, 39.58], [-8.74, 1.59, 39.27], [-1.58, 8.94, 38.58], [-1.58, 3.5, 37.56], [-8.74, 6.71, 37.2], [-8.74, 1.27, 36.17], [-1.58, 8.62, 35.49], [-8.74, 4.12, 35.18], [-1.58, 5.77, 34.49], [-1.58, 2.21, 33.47], [-8.74, 7.99, 33.11], [-8.74, 4.44, 32.08], [-1.58, 6.08, 31.4], [-8.74, 1.59, 31.09], [-1.58, 8.95, 30.42], [-1.58, 3.46, 29.47], [-8.71, 6.72, 29.05], [-8.71, 1.18, 27.92], [-1.58, 8.73, 27.48], [-8.81, 4.16, 27.11], [-1.58, 6.1, 26.47], [-1.59, 2.49, 25.98], [-3.97, 7.97, 49.17], [-3.97, 4.24, 48.57], [-6.35, 6.14, 47.91], [-3.97, 1.6, 47.3], [-6.35, 0.05, 46.72], [-6.35, 3.51, 45.78], [-3.97, 6.72, 45.38], [-3.97, 1.26, 44.3], [-6.35, 8.62, 43.67], [-3.97, 4.12, 43.36], [-6.35, 5.77, 42.67], [-6.35, 2.21, 41.65], [-3.97, 7.99, 41.29], [-3.97, 4.44, 40.26], [-6.35, 6.08, 39.58], [-3.97, 1.59, 39.27], [-6.35, 8.94, 38.58], [-6.35, 3.5, 37.56], [-3.97, 6.71, 37.2], [-3.97, 1.27, 36.17], [-6.35, 8.62, 35.49], [-3.97, 4.12, 35.18], [-6.35, 5.77, 34.49], [-6.35, 2.21, 33.47], [-3.97, 7.99, 33.11], [-3.97, 4.44, 32.08], [-6.35, 6.08, 31.4], [-3.97, 1.59, 31.09], [-6.35, 8.98, 30.37], [-6.35, 3.54, 29.35], [-3.99, 6.71, 29.05], [-3.99, 1.18, 27.92], [-6.35, 8.64, 27.35], [-3.91, 4.16, 27.1], [-6.36, 6.11, 26.13], [-6.36, 2.53, 25.68]], "relaxed_positions_A": [[-4.77, 2.47, 7.06], [-3.18, 3.36, 6.83], [-6.36, 0.02, 8.39], [-4.77, 1.12, 8.43], [-4.77, 2.26, 10.04], [-6.36, 3.38, 10.01], [-6.36, 0.0, 11.61], [-4.77, 1.12, 11.61], [-4.77, 2.25, 13.2], [-6.36, 3.37, 13.2], [-3.18, 0.0, 14.78], [-4.77, 1.12, 14.78], [-4.77, 2.25, 16.37], [-3.18, 3.37, 16.37], [-6.36, 0.0, 17.96], [-4.77, 1.12, 17.96], [-4.75, 2.24, 19.55], [-6.36, 3.33, 19.51], [-6.36, 0.03, 21.16], [-4.75, 1.11, 21.13], [-4.72, 2.18, 22.76], [-6.36, 3.26, 22.65], [-6.36, 8.91, 24.46], [-4.78, 1.08, 24.36], [-4.77, 6.96, 7.06], [-3.18, 7.86, 6.83], [-6.36, 4.51, 8.39], [-4.77, 5.61, 8.43], [-4.77, 6.75, 10.04], [-6.36, 7.88, 10.01], [-6.36, 4.5, 11.61], [-4.77, 5.62, 11.61], [-4.77, 6.74, 13.2], [-6.36, 7.87, 13.2], [-3.18, 4.5, 14.78], [-4.77, 5.62, 14.78], [-4.77, 6.74, 16.37], [-3.18, 7.87, 16.37], [-6.36, 4.5, 17.96], [-4.77, 5.62, 17.96], [-4.77, 6.76, 19.54], [-6.36, 7.88, 19.56], [-6.36, 4.48, 21.02], [-4.78, 5.62, 21.12], [-4.76, 6.82, 22.7], [-6.36, 7.91, 22.75], [-6.36, 4.79, 23.68], [-4.87, 5.7, 24.25], [-1.59, 2.47, 7.06], [-9.54, 3.36, 6.83], [-3.18, 0.02, 8.39], [-1.59, 1.12, 8.43], [-1.59, 2.26, 10.04], [-3.18, 3.38, 10.01], [-3.18, 0.0, 11.61], [-1.59, 1.12, 11.61], [-1.59, 2.25, 13.2], [-3.18, 3.37, 13.2], [0.0, 0.0, 14.78], [-1.59, 1.12, 14.78], [-1.59, 2.25, 16.37], [0.0, 3.37, 16.37], [-3.18, 0.0, 17.96], [-1.59, 1.12, 17.96], [-1.59, 2.27, 19.54], [-3.18, 3.39, 19.57], [-3.15, 0.0, 21.14], [-1.59, 1.16, 21.1], [-1.59, 2.32, 22.68], [-3.21, 3.4, 22.81], [-3.17, 0.1, 24.24], [-1.59, 1.08, 24.1], [-1.59, 6.96, 7.06], [-9.54, 7.86, 6.83], [-3.18, 4.51, 8.39], [-1.59, 5.61, 8.43], [-1.59, 6.75, 10.04], [-3.18, 7.88, 10.01], [-3.18, 4.5, 11.61], [-1.59, 5.62, 11.61], [-1.59, 6.74, 13.2], [-3.18, 7.87, 13.2], [0.0, 4.5, 14.78], [-1.59, 5.62, 14.78], [-1.59, 6.74, 16.37], [0.0, 7.87, 16.37], [-3.18, 4.5, 17.96], [-1.59, 5.62, 17.96], [-1.59, 6.73, 19.57], [-3.17, 7.86, 19.56], [-3.19, 4.5, 21.19], [-1.59, 5.61, 21.15], [-1.59, 6.69, 22.79], [-3.16, 7.85, 22.75], [-3.32, 4.61, 24.47], [-1.59, 5.54, 24.32], [-7.95, 2.47, 7.06], [-6.36, 3.36, 6.83], [-9.54, 0.02, 8.39], [-7.95, 1.12, 8.43], [-7.95, 2.26, 10.04], [-9.54, 3.38, 10.01], [0.0, 0.0, 11.61], [-7.95, 1.12, 11.61], [-7.95, 2.25, 13.2], [0.0, 3.37, 13.2], [-6.36, 0.0, 14.78], [-7.95, 1.12, 14.78], [-7.95, 2.25, 16.37], [-6.36, 3.37, 16.37], [0.0, 0.0, 17.96], [-7.95, 1.12, 17.96], [-7.97, 2.24, 19.55], [-9.53, 3.39, 19.57], [-0.03, 0.0, 21.14], [-7.97, 1.11, 21.13], [-8.0, 2.18, 22.76], [-9.51, 3.4, 22.81], [-0.01, 0.1, 24.25], [-7.94, 1.08, 24.36], [-7.95, 6.96, 7.06], [-6.36, 7.86, 6.83], [-9.54, 4.51, 8.39], [-7.95, 5.61, 8.43], [-7.95, 6.75, 10.04], [-9.54, 7.88, 10.01], [0.0, 4.5, 11.61], [-7.95, 5.62, 11.61], [-7.95, 6.74, 13.2], [0.0, 7.87, 13.2], [-6.36, 4.5, 14.78], [-7.95, 5.62, 14.78], [-7.95, 6.74, 16.37], [-6.36, 7.87, 16.37], [0.0, 4.5, 17.96], [-7.95, 5.62, 17.96], [-7.95, 6.76, 19.54], [-0.01, 7.87, 19.56], [-9.53, 4.5, 21.19], [-7.93, 5.62, 21.12], [-7.96, 6.82, 22.7], [-0.02, 7.85, 22.75], [-9.39, 4.61, 24.47], [-7.85, 5.7, 24.25], [-8.74, 8.03, 49.19], [-8.75, 4.3, 48.59], [-1.59, 6.2, 47.93], [-8.74, 1.66, 47.32], [-1.59, 0.11, 46.74], [-1.59, 3.57, 45.8], [-8.74, 6.78, 45.4], [-8.74, 1.32, 44.32], [-1.59, 8.68, 43.68], [-8.74, 4.18, 43.37], [-1.59, 5.82, 42.69], [-1.59, 2.27, 41.66], [-8.74, 8.05, 41.3], [-8.74, 4.5, 40.28], [-1.59, 6.14, 39.59], [-8.74, 1.64, 39.28], [-1.59, 9.0, 38.6], [-1.59, 3.56, 37.57], [-8.74, 6.77, 37.21], [-8.74, 1.33, 36.19], [-1.59, 8.68, 35.5], [-8.74, 4.18, 35.19], [-1.59, 5.82, 34.51], [-1.59, 2.27, 33.48], [-8.74, 8.05, 33.12], [-8.74, 4.5, 32.1], [-1.59, 6.14, 31.41], [-8.74, 1.64, 31.1], [-1.59, 8.98, 30.44], [-1.59, 3.51, 29.5], [-8.72, 6.75, 29.03], [-8.72, 1.21, 27.95], [-1.59, 8.73, 27.43], [-8.8, 4.17, 27.11], [-1.59, 6.08, 26.48], [-1.59, 2.5, 25.98], [-3.97, 8.03, 49.19], [-3.98, 4.3, 48.59], [-6.36, 6.2, 47.93], [-3.97, 1.66, 47.32], [-6.36, 0.11, 46.74], [-6.35, 3.57, 45.8], [-3.97, 6.78, 45.4], [-3.97, 1.32, 44.32], [-6.36, 8.68, 43.68], [-3.97, 4.18, 43.37], [-6.36, 5.82, 42.69], [-6.36, 2.27, 41.66], [-3.97, 8.05, 41.3], [-3.97, 4.5, 40.28], [-6.36, 6.14, 39.59], [-3.97, 1.64, 39.28], [-6.36, 9.0, 38.6], [-6.36, 3.56, 37.57], [-3.97, 6.77, 37.21], [-3.97, 1.33, 36.19], [-6.36, 8.68, 35.5], [-3.97, 4.18, 35.19], [-6.36, 5.82, 34.51], [-6.36, 2.27, 33.48], [-3.97, 8.05, 33.12], [-3.97, 4.5, 32.1], [-6.36, 6.14, 31.41], [-3.97, 1.64, 31.1], [-6.36, 9.01, 30.38], [-6.36, 3.59, 29.38], [-3.99, 6.75, 29.03], [-3.99, 1.21, 27.95], [-6.36, 8.67, 27.36], [-3.92, 4.17, 27.11], [-6.36, 6.11, 26.15], [-6.36, 2.53, 25.72]], "largest_force_eV_per_A": 0.042}, "run_times": ["structure search with the learned potential PET-MAD and D3 (216 atoms): 494 s on 16 vCPUs (AMD EPYC).", "r²SCAN+rVV10 potentials and edges of a bulk crystal in our DFT code, 2 runs (2 to 12 atoms): 6 s each on 16 vCPUs (AMD EPYC).", "HSE06 band edges of a bulk crystal in our DFT code, 2 runs (2 to 12 atoms): 4 to 9 s each on 16 vCPUs (AMD EPYC).", "r²SCAN+rVV10 relaxation of a slab in our DFT code, 3 runs (72 to 216 atoms): 56 to 777 s each on 16 vCPUs (AMD EPYC).", "r²SCAN+rVV10 single point of a slab in our DFT code, 3 runs (72 to 216 atoms): 71 to 419 s each on 16 vCPUs (AMD EPYC, Intel Xeon)."]}